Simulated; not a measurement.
{"formula": "HfP2S7", "space_group": "Fddd", "property": "effective masses", "method": {"name": "r²SCAN+rVV10 without spin–orbit coupling or phonons, as the bare bands' conductivity masses, averaged over each edge's carriers at 300 K", "program": "The DFT code and BoltzTraP2 26.3.1", "known_error": "In our tests against HSE06 with spin–orbit coupling, r²SCAN's mean masses were 8% off for the electrons of 12 semiconductors and 13% off for the holes of nine, which were mostly too light."}, "notes": ["A carrier's mass is the harmonic mean over directions.", "The distance to the next band is the least at one k-point, among the states within 0.1 eV of the edge.", "Coordinates of k are in the reciprocal axes of the conventional cell.", "The remaining notes are on the crystal's structure and ground state.", "The gap in r²SCAN+rVV10 is typically 20 to 30% too narrow, by our tests."], "values": {"electron_mass_mₑ": 1.7, "electron_masses_by_direction_mₑ": {"along c": 0.9, "along b": 2.9, "along a": 3.8}, "electron_density_of_states_mass_mₑ": 3.3, "effective_density_of_conduction_states_at_300_K_per_cm3": 1.5e+20, "conduction_bottom_at": "near k = (0.08, 1, 1)", "distance_to_the_next_conduction_band_eV": 0.0, "hole_mass_mₑ": 2.2, "hole_masses_by_direction_mₑ": {"along c": 1.6, "along a": 2.4, "along b": 3.2}, "hole_density_of_states_mass_mₑ": 4.5, "effective_density_of_valence_states_at_300_K_per_cm3": 2.4e+20, "valence_top_at": "near k = (0.32, 0.31, 0)", "distance_to_the_next_valence_band_eV": 0.01}, "structure": {"origin_choice": 2, "cell": {"a": 8.591, "b": 14.852, "c": 29.758}, "sites": [["Hf", "16g", 0.125, 0.125, 0.0148], ["P", "32h", 0.1289, 0.3167, 0.1821], ["S", "16f", 0.125, 0.401, 0.125], ["S", "32h", 0.0301, 0.2852, 0.4244], ["S", "32h", 0.0763, 0.0037, 0.9481], ["S", "32h", 0.0892, 0.344, 0.7321]], "relaxed_in": "r²SCAN+rVV10", "starting_structure": "a guess, made by putting other elements into another crystal's structure, and relaxing or resizing it with learned potentials"}, "ground_state": {"method": "r²SCAN+rVV10", "program": "dft", "energy_above_hull_meV_per_atom": 0, "magnetic_order": "none"}, "run_times": {"this_property": ["r²SCAN+rVV10 single point with band energies, 7 runs (40 atoms, 15 k-points): from 9 s (bands at 1 k-point) to 2.1 min (bands at 320 k-points) on 16 vCPUs (AMD EPYC), summing to 7.5 min.", "BoltzTraP2, band interpolation and Boltzmann transport (40 atoms, 10 bands, 418 irreducible k-points): 10 s on 4 vCPUs (Intel Xeon).", "Together these used 2.0 vCPU-hours."]}}